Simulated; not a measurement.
{"subject": "Diffusion of Re along the Σ9 (114)[1-10] symmetric tilt boundary of Mo (bcc)", "series": ["Solutes and the host's own atoms diffusing along the Σ9 (114)[1-10] symmetric tilt boundary of Mo (bcc), in which the moving element changes", "Diffusion of Re along grain boundaries of Mo (bcc), in which the boundary changes", "Diffusion of Re along the Σ9 (114)[1-10] symmetric tilt boundary of metals, in which the host changes"], "method": "Plane-wave PAW r²SCAN, at a cutoff of 450 eV, with no spin–orbit coupling, zero-point energy, tunnelling or entropy. The periodic cell has 144 sites and one defect, 8.9 Å from its images. Its size is fixed, as are the atoms at its second boundary, 13.6 Å away. The perfect crystal's cell has 128 sites, and meshes that are about as dense. A learned potential proposed the defect's forms and the hops between them, some of several atoms at once, within about 4.5 Å of the boundary. An optimiser of ours then relaxed on r²SCAN's forces the forms that might be lowest, and the forms and saddles of the lowest routes, aiming at 0.03 eV/Å, on 5 k-points and with a Gaussian smearing of 0.25 eV. Those runs had no spin. It passed by those of the host's hops that the potential, corrected by the case's DFT results, put about 0.3 eV or more under their route's top. Hops in which atoms pass from site to site in a ring round the cell were left out. Each relaxed hop was traced from end to end, in steps that move no atom by more than about 1 Å, so a short one may have no points but its ends and its top. No frequencies were calculated. Each energy is a single point on 24 k-points, with a search for lower electronic states, extrapolated from a smearing of 0.15 eV. There the program solves a few k-points and interpolates to the rest, and the search's trials take a coarser mesh. The other methods are such single points on r²SCAN's deciding structures, on 24 k-points, scaled to their own volume of Mo: PBEsol (330 eV, lengths × 0.9932) and RPBE (330 eV, lengths × 1.008). Lengths, charges and moments are r²SCAN's. A route is a chain of hops that carries Re on without end, at least partly along the named direction, and its migration barrier is its highest point over that defect's lowest form. A guest and its vacancy or extra atom travel together, within about half the cell's width, so routes on which they part are left out. Each activation energy counts from the lowest state in its own cell, so where the boundary binds the mover it can have a higher one than the crystal and still carry more. An activation energy adds the cost of forming that defect from the lowest state of Re in the same cell, with the host's atoms taken from or given to the perfect crystal.", "known_errors": "In random cases without a gap, a second search, twice as hard and on another potential, changed the easiest direction's value by 0.03 eV on average (2% of the mean value), and by over 0.1 eV in 4 of 32, and the other direction's by 0.02 eV on average (1% of the mean value), and by over 0.1 eV in 3 of 32. In tests, mostly of metals' grain boundaries, a new search in a cell of about twice the area changed the easiest direction's value by 0.15 eV on average (8% of the mean value), and by over 0.1 eV in 7 of 12, and the other direction's by 0.13 eV on average (6% of the mean value), and by over 0.1 eV in 3 of 11. One ordered boundary or interface at 0 K isn't a real one, which is more disordered and has many routes.", "lab_check": "This sort missed its lab check, of activation energies in metals. Differences between guests in one metal were off by 0.41 eV, or 148% of their measured size. Differences between metals' self-diffusion were off by 0.50 eV, or 54% of their measured size. Most guests' measurements are of the triple product, which includes segregation, and were compared with the route's top over the guest in the perfect crystal. The median of three of our higher-energy boundaries stood for a polycrystal. Each was taken in its easiest direction, though a real polycrystal needs the harder ones too.", "clean_boundary": {"method": "r²SCAN", "crystal": "bcc", "sigma": 9, "disorientation_deg": 38.94, "energy_J_m2": 2.092, "excess_volume_A": 0.28, "work_of_separation_J_m2": 4.62, "roomiest_hole_radius_A": 2.16, "roomiest_hole_radius_in_the_bulk_A": 1.76, "repeat_in_coincidence_cells": 1, "found_by": "A search of 4,079 trials on interatomic potentials, ranked by the learned PET-MAD, varied the grains' slide, the boundary's number of atoms and its repeat, at the crystal's composition. r²SCAN relaxed the lowest candidates, and this is the lowest of those that ended soundly, or the simplest that ties with it."}, "in_the_perfect_crystal": [{"defect": "Re on a site", "searched": {"PET-MAD": {"starts": 5, "forms": 1}, "r²SCAN": {"forms": 1}}, "forms": [{"form": "A", "Re": {"neighbours_A": {"Mo": [2.72, 2.72, 2.72, 2.72, 2.72, 2.73, 2.73, 2.73, 3.14, 3.14, 3.14, 3.14, 3.14, 3.14]}, "next_atom_beyond_those_A": 4.45, "Voronoi_volume_A3": 15.6, "from_the_nearest_Mo_site_A": 0.0, "Bader_charge_e": -0.83}, "over_the_lowest_form_eV": {"r²SCAN": 0.0}}], "lowest_form_over_the_lowest_state_of_Re_here_eV": {"r²SCAN": 0.0, "PBEsol": 0.0, "RPBE": 0.0}}, {"defect": "Re in place of Mo, with one Mo vacancy", "searched": {"PET-MAD": {"starts": 25, "forms": 7, "paths": 17}, "r²SCAN": {"forms": 2, "paths": 1}}, "forms": [{"form": "A", "Re": {"neighbours_A": {"Mo": [2.69, 2.69, 2.69, 2.69, 2.75, 2.75, 2.75, 2.75, 3.14, 3.14, 3.14, 3.14, 3.18]}, "next_atom_beyond_those_A": 4.4, "Voronoi_volume_A3": 15.8, "from_the_nearest_Mo_site_A": 0.04, "Bader_charge_e": -0.88}, "emptiest_Mo_site_before_it_was_emptied": {"neighbours_A": {"Mo": [2.73, 2.73, 2.73, 2.73, 2.73, 2.73, 2.73, 2.73, 3.15, 3.15, 3.15, 3.15, 3.15, 3.15]}, "next_atom_beyond_those_A": 4.46, "Voronoi_volume_A3": 15.6}, "nearest_atom_to_that_site_now_A": 2.7, "Re_to_that_A": 3.11, "over_the_lowest_form_eV": {"r²SCAN": 0.0}}, {"form": "B", "Re": {"neighbours_A": {"Mo": [2.69, 2.7, 2.7, 2.7, 2.72, 2.72, 2.72, 3.13, 3.13, 3.13, 3.14, 3.14, 3.14]}, "next_atom_beyond_those_A": 4.44, "Voronoi_volume_A3": 16.9, "from_the_nearest_Mo_site_A": 0.01, "Bader_charge_e": -0.75}, "emptiest_Mo_site_before_it_was_emptied": {"neighbours_A": {"Mo": [2.73, 2.73, 2.73, 2.73, 2.73, 2.73, 2.73, 2.73, 3.15, 3.15, 3.15, 3.15, 3.15, 3.15]}, "next_atom_beyond_those_A": 4.46, "Voronoi_volume_A3": 15.6}, "nearest_atom_to_that_site_now_A": 2.7, "Re_to_that_A": 2.74, "over_the_lowest_form_eV": {"r²SCAN": 0.05}}], "lowest_form_over_the_lowest_state_of_Re_here_eV": {"r²SCAN": 2.89, "PBEsol": 2.83, "RPBE": 2.6}, "main_hops": [{"hop": 1, "between_forms": ["B", "B"], "atoms_that_move_A": [["Re", 2.75]], "Re_at_the_top": {"neighbours_A": {"Mo": [2.65, 2.65, 2.65, 2.65, 2.65, 2.65]}, "next_atom_beyond_those_A": 3.36, "Voronoi_volume_A3": 19.1, "Bader_charge_e": -0.56}, "top_over_its_two_ends_eV": {"r²SCAN": [1.63, 1.63]}, "top_over_the_lowest_form_eV": {"r²SCAN": 1.68}}], "lowest_route_in_any_direction": {"hops_in_a_repeat": 5, "repeat_A": 2.74, "highest_hop": 1, "migration_barrier_eV": {"r²SCAN": 1.68, "PBEsol": 1.49, "RPBE": 1.44}}}, {"defect": "Re as an interstitial, or on a site beside an interstitial Mo atom", "not_calculated": "The learned potential put this defect's forms, and any routes that it found, over 1 eV above another's."}], "at_the_boundary": [{"defect": "Re on a site", "searched": {"PET-MAD": {"starts": 28, "forms": 14}, "r²SCAN": {"forms": 1}}, "forms": [{"form": "A", "Re": {"height_A": 0.09, "neighbours_A": {"Mo": [2.54, 2.59, 2.61, 2.66, 2.66, 2.66, 2.67, 2.95, 2.95, 3.04, 3.05]}, "next_atom_beyond_those_A": 4.21, "Voronoi_volume_A3": 14.8, "from_the_nearest_Mo_site_A": 0.01, "Bader_charge_e": -0.96}, "over_the_lowest_form_eV": {"r²SCAN": 0.0}}], "lowest_form_over_the_lowest_state_of_Re_here_eV": {"r²SCAN": 0.0, "PBEsol": 0.0, "RPBE": 0.0}}, {"defect": "Re in place of Mo, with one Mo vacancy", "not_calculated": "The learned potential put this defect's forms, and any routes that it found, over 1 eV above another's."}, {"defect": "Re as an interstitial, or on a site beside an interstitial Mo atom", "searched": {"PET-MAD": {"starts": 180, "forms": 91, "paths": 1144}, "r²SCAN": {"forms": 25, "paths": 26, "further_tops_looked_at": 48}}, "forms": [{"form": "A", "Re": {"height_A": 1.19, "neighbours_A": {"Mo": [2.48, 2.49, 2.53, 2.65, 2.65, 2.66, 2.66, 2.94, 3.12, 3.13, 3.19]}, "next_atom_beyond_those_A": 3.75, "Voronoi_volume_A3": 14.9, "from_the_nearest_Mo_site_A": 1.22, "Bader_charge_e": -0.83}, "Mo_atom_farthest_off_a_site": {"height_A": 0.46, "neighbours_A": {"Mo": [2.38, 2.49, 2.67, 2.67, 2.83, 2.93, 2.97, 2.97, 3.11, 3.11], "Re": [2.53]}, "next_atom_beyond_those_A": 3.71, "Voronoi_volume_A3": 15.2, "from_the_nearest_Mo_site_A": 1.45}, "Re_to_that_A": 2.53, "host_atoms_well_off_their_sites": 1, "over_the_lowest_form_eV": {"r²SCAN": 0.0}}, {"form": "B", "Re": {"height_A": 0.11, "neighbours_A": {"Mo": [2.6, 2.62, 2.63, 2.66, 2.66, 2.67, 2.71, 2.93, 2.96, 2.97, 3.04, 3.25]}, "next_atom_beyond_those_A": 4.27, "Voronoi_volume_A3": 15.1, "from_the_nearest_Mo_site_A": 0.04, "Bader_charge_e": -0.86}, "Mo_atom_farthest_off_a_site": {"height_A": 0.47, "neighbours_A": {"Mo": [2.38, 2.49, 2.55, 2.68, 2.68, 2.84, 2.94, 2.98, 3.08, 3.11], "Re": [2.93]}, "next_atom_beyond_those_A": 3.69, "Voronoi_volume_A3": 15.2, "from_the_nearest_Mo_site_A": 1.43}, "Re_to_that_A": 2.93, "host_atoms_well_off_their_sites": 2, "over_the_lowest_form_eV": {"r²SCAN": 0.07}}, {"form": "C", "Re": {"height_A": 2.24, "neighbours_A": {"Mo": [2.4, 2.56, 2.56, 2.6, 2.6, 2.62, 2.86, 3.09, 3.09, 3.16, 3.16]}, "next_atom_beyond_those_A": 3.71, "Voronoi_volume_A3": 15.3, "from_the_nearest_Mo_site_A": 0.42, "Bader_charge_e": -0.79}, "Mo_atom_farthest_off_a_site": {"height_A": 0.49, "neighbours_A": {"Re": [2.4], "Mo": [2.51, 2.55, 2.68, 2.68, 2.81, 2.96, 2.98, 2.98, 3.08, 3.08]}, "next_atom_beyond_those_A": 3.67, "Voronoi_volume_A3": 15.4, "from_the_nearest_Mo_site_A": 1.42}, "Re_to_that_A": 2.4, "host_atoms_well_off_their_sites": 2, "over_the_lowest_form_eV": {"r²SCAN": 0.09}}, {"form": "D", "Re": {"height_A": 0.12, "neighbours_A": {"Mo": [2.4, 2.53, 2.55, 2.58, 2.66, 2.67, 2.75]}, "next_atom_beyond_those_A": 3.25, "Voronoi_volume_A3": 15.6, "from_the_nearest_Mo_site_A": 1.28, "Bader_charge_e": -0.64}, "host_atoms_well_off_their_sites": 1, "over_the_lowest_form_eV": {"r²SCAN": 0.16}}, {"form": "E", "Re": {"height_A": 0.59, "neighbours_A": {"Mo": [2.39, 2.47, 2.55, 2.64, 2.64, 2.82, 2.87, 2.95, 2.95]}, "next_atom_beyond_those_A": 3.16, "Voronoi_volume_A3": 15.0, "from_the_nearest_Mo_site_A": 1.58, "Bader_charge_e": -0.82}, "host_atoms_well_off_their_sites": 1, "over_the_lowest_form_eV": {"r²SCAN": 0.23}}, {"form": "F", "Re": {"height_A": 1.29, "neighbours_A": {"Mo": [2.3, 2.46, 2.55, 2.56, 2.66, 2.7, 2.76]}, "next_atom_beyond_those_A": 3.08, "Voronoi_volume_A3": 14.9, "from_the_nearest_Mo_site_A": 0.99, "Bader_charge_e": -0.73}, "Mo_atom_farthest_off_a_site": {"height_A": 1.01, "neighbours_A": {"Re": [2.3], "Mo": [2.52, 2.56, 2.57, 2.66, 2.75, 2.82]}, "next_atom_beyond_those_A": 3.11, "Voronoi_volume_A3": 15.3, "from_the_nearest_Mo_site_A": 1.32}, "Re_to_that_A": 2.3, "host_atoms_well_off_their_sites": 1, "over_the_lowest_form_eV": {"r²SCAN": 0.81}}, {"form": "G", "Re": {"height_A": 1.48, "neighbours_A": {"Mo": [2.53, 2.64, 2.65, 2.65, 2.69, 2.69, 2.78, 2.81, 3.04]}, "next_atom_beyond_those_A": 3.32, "Voronoi_volume_A3": 15.7, "from_the_nearest_Mo_site_A": 0.22, "Bader_charge_e": -0.83}, "Mo_atom_farthest_off_a_site": {"height_A": 0.97, "neighbours_A": {"Mo": [2.27, 2.47, 2.58, 2.59, 2.7, 2.71, 2.83]}, "next_atom_beyond_those_A": 3.08, "Voronoi_volume_A3": 15.2, "from_the_nearest_Mo_site_A": 1.28}, "Re_to_that_A": 3.77, "host_atoms_well_off_their_sites": 2, "over_the_lowest_form_eV": {"r²SCAN": 0.87}}], "lowest_form_over_the_lowest_state_of_Re_here_eV": {"r²SCAN": 1.6, "PBEsol": 1.56, "RPBE": 1.48}, "main_hops": [{"hop": 1, "between_forms": ["D", "F"], "atoms_that_move_A": [["Re", 1.73], ["Mo", 1.59]], "Re_at_the_top": {"height_A": 1.19, "neighbours_A": {"Mo": [2.29, 2.41, 2.47, 2.69, 2.77, 2.81, 2.81, 2.82, 2.97]}, "next_atom_beyond_those_A": 3.29, "Voronoi_volume_A3": 14.9, "Bader_charge_e": -0.76}, "top_over_its_two_ends_eV": {"r²SCAN": [0.82, 0.17]}, "top_over_the_lowest_form_eV": {"r²SCAN": 0.98}}, {"hop": 2, "between_forms": ["G", "one that isn't listed"], "atoms_that_move_A": [["Mo", 1.53], ["Mo", 1.52]], "Mo_at_the_top": {"height_A": 1.13, "neighbours_A": {"Mo": [2.36, 2.47, 2.57, 2.58, 2.6, 2.69, 2.85, 2.86]}, "next_atom_beyond_those_A": 3.2, "Voronoi_volume_A3": 15.1, "Bader_charge_e": -0.08}, "top_over_the_lowest_form_eV": {"r²SCAN": 1.2}}, {"hop": 3, "between_forms": ["one that isn't listed", "one that isn't listed"], "atoms_that_move_A": [["Mo", 1.42], ["Re", 1.36]], "Re_at_the_top": {"height_A": 1.32, "neighbours_A": {"Mo": [2.36, 2.5, 2.53, 2.57, 2.57, 2.7, 2.84, 2.85]}, "next_atom_beyond_those_A": 3.2, "Voronoi_volume_A3": 15.0, "Bader_charge_e": -0.74}, "top_over_the_lowest_form_eV": {"r²SCAN": 1.21}}, {"hop": 4, "between_forms": ["E", "G"], "atoms_that_move_A": [["Re", 1.42], ["Mo", 1.33]], "Re_at_the_top": {"height_A": 1.2, "neighbours_A": {"Mo": [2.41, 2.59, 2.64, 2.7, 2.7, 2.8, 2.8, 2.99, 3.0]}, "next_atom_beyond_those_A": 3.18, "Voronoi_volume_A3": 15.8, "Bader_charge_e": -0.81}, "top_over_its_two_ends_eV": {"r²SCAN": [1.0, 0.36]}, "top_over_the_lowest_form_eV": {"r²SCAN": 1.23}}], "lowest_route_along_[1-10]": {"hops_in_a_repeat": 4, "repeat_A": {"[1-10]": 4.46, "[22-1]": 0.0}, "highest_hop": 1, "migration_barrier_eV": {"r²SCAN": 0.98, "PBEsol": 0.98, "RPBE": 0.94}}, "lowest_route_along_[22-1]": {"hops_in_a_repeat": 6, "repeat_A": {"[1-10]": 2.23, "[22-1]": 4.73}, "highest_hop": 4, "migration_barrier_eV": {"r²SCAN": 1.23, "PBEsol": 1.18, "RPBE": 1.18}}}], "result": {"in the perfect crystal": {"carried_in_r²SCAN_by": "Re in place of Mo, with one Mo vacancy", "activation_energy_eV": {"r²SCAN": 4.57, "PBEsol": 4.31, "RPBE": 4.05}}, "along [1-10]": {"carried_in_r²SCAN_by": "Re as an interstitial, or on a site beside an interstitial Mo atom", "activation_energy_eV": {"r²SCAN": 2.58, "PBEsol": 2.55, "RPBE": 2.42}}, "along [22-1]": {"carried_in_r²SCAN_by": "Re as an interstitial, or on a site beside an interstitial Mo atom", "activation_energy_eV": {"r²SCAN": 2.84, "PBEsol": 2.74, "RPBE": 2.65}}, "segregation_energy_eV_negative_if_bound": {"r²SCAN": -0.56, "PBEsol": -0.53, "RPBE": -0.53}, "easiest_top_over_the_lowest_state_in_the_perfect_crystal_eV": {"r²SCAN": 2.03, "PBEsol": 2.01, "RPBE": 1.89}, "easiest_direction_less_the_perfect_crystal_eV": {"r²SCAN": -1.99, "PBEsol": -1.77, "RPBE": -1.63}, "agreement": "The methods agree on the sign. In r²SCAN, PBEsol and RPBE the activation energy is lower along the boundary. They span 0.36 eV, or 18% of the largest.", "with_the_segregation_energy_counted": {"about": "That difference plus the segregation energy is the change in the activation energy of the flux of Re, while it's dilute and in equilibrium with the perfect crystal. A strongly bound one soon fills its sites, and then gains less.", "easiest_direction_less_the_perfect_crystal_eV": {"r²SCAN": -2.55, "PBEsol": -2.3, "RPBE": -2.15}, "agreement": "The methods agree on the sign. In r²SCAN, PBEsol and RPBE that flux has a lower activation energy along the boundary. They span 0.40 eV, or 16% of the largest."}, "log10_rates": {"about": "The common logarithm of (kT/h) exp(−E/kT), per second, with that activation energy as E. The prefactor is assumed, and entropies and correlation are left out, so it may be off by a few powers of ten.", "at_100_C": {"easiest direction": {"r²SCAN": -22.0, "PBEsol": -21.5, "RPBE": -19.8, "spread": 2.2}, "perfect crystal": {"r²SCAN": -48.8, "PBEsol": -45.3, "RPBE": -41.8, "spread": 7.0}}, "at_400_C": {"easiest direction": {"r²SCAN": -6.2, "PBEsol": -5.9, "RPBE": -5.0, "spread": 1.2}, "perfect crystal": {"r²SCAN": -21.1, "PBEsol": -19.1, "RPBE": -17.2, "spread": 3.9}}}}, "structures": {"of": "Re as an interstitial, or on a site beside an interstitial Mo atom, at the boundary, relaxed in r²SCAN", "cell_A": [[8.9117, 0.0, 0.0], [0.0, 9.4523, 0.0], [0.0, 0.0, 27.2938]], "boundary_at_z_A": 13.65, "symbols": "Mo Mo Mo Mo Mo Mo Mo Mo Mo Mo Mo Mo Mo Mo Mo Mo Mo Mo Mo Mo Mo Mo Mo Mo Mo Mo Mo Mo Mo Mo Mo Mo Mo Mo Mo Mo Mo Mo Mo Mo Mo Mo Mo Mo Mo Mo Mo Mo Mo Mo Mo Mo Mo Mo Mo Mo Mo Mo Mo Mo Mo Mo Mo Mo Mo Mo Mo Mo Mo Mo Mo Mo Mo Mo Mo Mo Mo Mo Mo Mo Mo Mo Mo Mo Mo Mo Mo Mo Mo Mo Mo Mo Mo Mo Mo Mo Mo Mo Mo Mo Mo Mo Mo Mo Mo Mo Mo Mo Mo Mo Mo Mo Mo Mo Mo Mo Mo Mo Mo Mo Mo Mo Mo Mo Mo Mo Mo Mo Mo Mo Mo Mo Mo Mo Mo Mo Mo Mo Mo Mo Mo Mo Mo Mo Re", "lowest_form_A": [[1.11, 3.7, 0.08], [1.11, 1.07, 0.3], [-1.11, 3.19, 1.47], [3.34, 0.53, 25.36], [-1.11, 3.08, 26.03], [5.57, 3.7, 0.08], [5.57, 1.07, 0.3], [3.34, 3.19, 1.47], [7.8, 0.53, 25.36], [3.34, 3.08, 26.03], [3.34, 8.43, 0.08], [3.34, 5.8, 0.3], [1.11, 7.92, 1.47], [5.57, 5.26, 25.36], [1.11, 7.8, 26.03], [7.8, 8.43, 0.08], [7.8, 5.8, 0.3], [5.57, 7.92, 1.47], [10.03, 5.26, 25.36], [5.57, 7.8, 26.03], [3.34, 0.63, 2.07], [1.12, 2.67, 2.85], [1.12, 0.07, 3.54], [3.34, 2.14, 4.33], [1.12, 4.27, 5.03], [1.12, 1.65, 5.79], [-1.11, 3.75, 6.5], [3.34, 1.13, 7.29], [1.12, 3.23, 8.01], [1.14, 0.62, 8.74], [-1.11, 2.71, 9.48], [3.34, 0.09, 10.22], [1.04, 2.2, 11.04], [-1.11, 4.46, 11.43], [3.34, 1.66, 12.38], [1.14, 1.0, 13.76], [1.28, 3.63, 14.08], [3.34, 1.5, 15.16], [-1.12, 4.06, 15.85], [1.12, 2.01, 16.57], [1.12, 4.61, 17.26], [-1.12, 2.54, 18.06], [1.12, 0.42, 18.74], [1.11, 3.06, 19.51], [3.34, 0.95, 20.22], [-1.11, 3.6, 21.01], [1.12, 1.49, 21.71], [1.12, 4.12, 22.46], [3.34, 2.0, 23.17], [-1.11, 4.67, 23.95], [1.12, 2.55, 24.66], [7.8, 0.63, 2.07], [5.57, 2.67, 2.85], [5.57, 0.07, 3.54], [7.8, 2.15, 4.32], [5.57, 4.27, 5.03], [5.57, 1.65, 5.79], [3.34, 3.75, 6.51], [7.8, 1.14, 7.23], [5.57, 3.23, 8.01], [5.54, 0.62, 8.74], [3.34, 2.73, 9.5], [7.8, 0.06, 10.0], [5.64, 2.2, 11.04], [3.34, 4.22, 11.69], [7.8, 2.85, 13.19], [5.55, 1.0, 13.76], [5.4, 3.63, 14.08], [7.8, 1.42, 15.23], [3.34, 4.08, 15.82], [5.56, 2.01, 16.57], [5.56, 4.61, 17.26], [3.34, 2.54, 18.05], [5.56, 0.42, 18.74], [5.57, 3.06, 19.51], [7.8, 0.95, 20.23], [3.34, 3.6, 21.0], [5.57, 1.49, 21.71], [5.57, 4.12, 22.46], [7.8, 2.0, 23.17], [3.34, 4.67, 23.95], [5.57, 2.54, 24.66], [5.57, 5.36, 2.08], [3.34, 7.39, 2.84], [3.34, 4.8, 3.54], [5.57, 6.87, 4.33], [3.34, 9.0, 5.03], [3.34, 6.37, 5.79], [1.12, 8.49, 6.49], [5.56, 5.84, 7.28], [3.34, 7.95, 7.99], [3.34, 5.33, 8.75], [1.12, 7.45, 9.45], [5.54, 4.82, 10.22], [3.34, 6.9, 10.97], [1.22, 8.92, 11.66], [5.55, 6.39, 12.38], [3.34, 5.78, 13.73], [3.34, 8.37, 13.99], [5.56, 6.2, 15.14], [1.13, 8.78, 15.78], [3.34, 6.75, 16.55], [3.34, 9.34, 17.26], [1.12, 7.26, 18.04], [3.34, 5.16, 18.76], [3.34, 7.78, 19.5], [5.57, 5.68, 20.21], [1.12, 8.32, 21.0], [3.34, 6.22, 21.71], [3.34, 8.85, 22.46], [5.57, 6.73, 23.17], [1.11, 9.39, 23.95], [3.34, 7.27, 24.66], [10.03, 5.36, 2.08], [7.8, 7.39, 2.84], [7.8, 4.8, 3.54], [10.03, 6.87, 4.32], [7.8, 9.0, 5.02], [7.8, 6.37, 5.77], [5.57, 8.49, 6.49], [10.03, 5.84, 7.28], [7.8, 7.94, 7.94], [7.8, 5.37, 8.69], [5.56, 7.45, 9.45], [10.06, 4.82, 10.22], [7.8, 7.05, 10.99], [5.46, 8.92, 11.66], [10.04, 6.39, 12.38], [7.8, 5.63, 13.75], [7.79, 8.19, 14.27], [10.03, 6.2, 15.14], [5.55, 8.78, 15.78], [7.8, 6.71, 16.58], [7.8, 9.32, 17.29], [5.56, 7.26, 18.04], [7.8, 5.16, 18.76], [7.8, 7.79, 19.51], [10.03, 5.68, 20.21], [5.57, 8.32, 21.0], [7.8, 6.22, 21.71], [7.8, 8.85, 22.46], [10.03, 6.73, 23.17], [5.57, 9.39, 23.95], [7.8, 7.27, 24.66], [-1.11, 0.43, 12.45]], "top_of_the_easiest_route_A": [[1.11, 3.7, 0.08], [1.11, 1.07, 0.3], [-1.11, 3.19, 1.47], [3.34, 0.53, 25.36], [-1.11, 3.08, 26.03], [5.57, 3.7, 0.08], [5.57, 1.07, 0.3], [3.34, 3.19, 1.47], [7.8, 0.53, 25.36], [3.34, 3.08, 26.03], [3.34, 8.43, 0.08], [3.34, 5.8, 0.3], [1.11, 7.92, 1.47], [5.57, 5.26, 25.36], [1.11, 7.8, 26.03], [7.8, 8.43, 0.08], [7.8, 5.8, 0.3], [5.57, 7.92, 1.47], [10.03, 5.26, 25.36], [5.57, 7.8, 26.03], [3.36, 0.63, 2.07], [1.14, 2.67, 2.84], [1.15, 0.07, 3.53], [3.38, 2.14, 4.32], [1.16, 4.26, 5.02], [1.17, 1.64, 5.78], [-1.05, 3.75, 6.49], [3.41, 1.12, 7.27], [1.19, 3.22, 7.98], [1.2, 0.61, 8.71], [-1.03, 2.72, 9.45], [3.48, 0.08, 10.2], [1.22, 2.22, 10.95], [-1.05, 4.25, 11.68], [3.47, 1.66, 12.37], [1.18, 1.08, 13.7], [1.06, 3.69, 14.03], [3.3, 1.54, 15.11], [-1.18, 4.06, 15.72], [1.03, 2.03, 16.52], [1.04, 4.62, 17.24], [-1.18, 2.55, 18.03], [1.04, 0.44, 18.76], [1.05, 3.06, 19.49], [3.28, 0.97, 20.23], [-1.16, 3.61, 21.0], [1.07, 1.5, 21.71], [1.08, 4.12, 22.45], [3.31, 2.01, 23.17], [-1.13, 4.67, 23.95], [1.1, 2.55, 24.66], [7.81, 0.63, 2.07], [5.59, 2.66, 2.84], [5.6, 0.07, 3.54], [7.84, 2.14, 4.32], [5.62, 4.26, 5.03], [5.62, 1.64, 5.78], [3.4, 3.75, 6.5], [7.87, 1.12, 7.25], [5.64, 3.22, 7.99], [5.65, 0.6, 8.72], [3.43, 2.72, 9.46], [7.89, 0.11, 10.15], [5.67, 2.2, 10.98], [3.44, 4.21, 11.68], [7.9, 1.77, 12.36], [5.64, 0.95, 13.74], [5.58, 3.62, 13.96], [7.75, 1.5, 15.12], [3.26, 4.08, 15.76], [5.49, 2.04, 16.54], [5.49, 4.61, 17.26], [3.26, 2.56, 18.03], [5.49, 0.45, 18.77], [5.5, 3.06, 19.5], [7.74, 0.97, 20.24], [3.29, 3.61, 21.0], [5.52, 1.5, 21.71], [5.53, 4.12, 22.46], [7.77, 2.01, 23.18], [3.32, 4.67, 23.95], [5.56, 2.55, 24.66], [5.59, 5.36, 2.07], [3.36, 7.39, 2.84], [3.37, 4.79, 3.54], [5.61, 6.86, 4.33], [3.39, 8.99, 5.02], [3.4, 6.36, 5.78], [1.18, 8.48, 6.48], [5.64, 5.83, 7.28], [3.42, 7.94, 7.97], [3.42, 5.32, 8.74], [1.22, 7.43, 9.41], [5.64, 4.78, 10.26], [3.45, 6.89, 10.96], [1.41, 8.98, 11.55], [5.64, 6.42, 12.38], [3.35, 5.75, 13.72], [3.23, 8.36, 14.0], [5.46, 6.16, 15.19], [1.01, 8.82, 15.77], [3.23, 6.74, 16.55], [3.2, 9.38, 17.28], [1.04, 7.28, 18.06], [3.27, 5.16, 18.74], [3.27, 7.79, 19.52], [5.51, 5.68, 20.22], [1.06, 8.34, 21.01], [3.3, 6.22, 21.71], [3.31, 8.85, 22.46], [5.54, 6.73, 23.17], [1.1, 9.4, 23.96], [3.33, 7.27, 24.67], [10.04, 5.36, 2.07], [7.82, 7.39, 2.84], [7.83, 4.8, 3.54], [10.07, 6.86, 4.32], [7.84, 8.99, 5.01], [7.85, 6.36, 5.77], [5.63, 8.48, 6.49], [10.09, 5.83, 7.28], [7.87, 7.95, 7.96], [7.87, 5.31, 8.72], [5.66, 7.44, 9.44], [10.12, 4.77, 10.23], [7.9, 6.85, 10.85], [5.68, 8.96, 11.62], [10.12, 6.32, 12.32], [7.8, 5.82, 13.72], [8.28, 8.56, 12.78], [9.96, 6.26, 15.13], [5.27, 8.84, 15.93], [7.72, 6.64, 16.7], [7.72, 9.39, 17.36], [5.47, 7.27, 18.09], [7.73, 5.13, 18.77], [7.74, 7.79, 19.53], [9.97, 5.68, 20.22], [5.52, 8.33, 21.01], [7.76, 6.22, 21.72], [7.76, 8.85, 22.46], [10.0, 6.73, 23.17], [5.55, 9.4, 23.96], [7.79, 7.27, 24.67], [7.34, 8.22, 14.84]]}, "run_times": ["search for forms and paths on the learned potential PET-MAD, 38 runs (127 to 145 atoms): 2 to 3,025 s each on 8 vCPUs (AMD EPYC, AMD EPYC 9755, Intel Xeon).", "search for forms and paths on the learned potential PET-MAD, 3 runs (143 to 145 atoms): 52 to 4,555 s each on 16 vCPUs (AMD EPYC, AMD EPYC 9755, Intel Xeon).", "force constants on the learned potential PET-MAD, from which DFT's optimiser starts, 31 runs (144 to 145 atoms): 31 to 134 s each on 8 vCPUs (AMD EPYC, AMD EPYC 9755, Intel Xeon).", "r²SCAN relaxations of forms, paths and saddles in the DFT code, 36 runs (144 to 145 atoms): 15 to 231 s each on one H100.", "r²SCAN single point, with a search for lower electronic states, in the DFT code, 16 runs (127 to 145 atoms): 36 to 55 s each on one H100.", "PBEsol stresses of the perfect crystal, for its lattice, in the DFT code (1 atoms): 5 s on 16 vCPUs (AMD EPYC).", "PBEsol single point, with a search for lower electronic states, in the DFT code, 10 runs (127 to 145 atoms): 22 to 30 s each on one H100.", "RPBE stresses of the perfect crystal, for its lattice, in the DFT code (1 atoms): 4 s on 16 vCPUs (AMD EPYC).", "RPBE single point, with a search for lower electronic states, in the DFT code, 10 runs (127 to 145 atoms): 18 to 53 s each on one H100.", "r²SCAN single point, with a search for lower electronic states, in the DFT code (144 atoms): 53 s on one H200.", "r²SCAN relaxations of forms, paths and saddles in the DFT code, 4 runs (127 to 128 atoms): 385 to 921 s each on 8 vCPUs (AMD EPYC 9755).", "r²SCAN single point, with a search for lower electronic states, in the DFT code (128 atoms): 265 s on 16 vCPUs (AMD EPYC).", "PBEsol single point, with a search for lower electronic states, in the DFT code (128 atoms): 200 s on 16 vCPUs (AMD EPYC).", "RPBE single point, with a search for lower electronic states, in the DFT code (128 atoms): 136 s on 16 vCPUs (AMD EPYC)."]}